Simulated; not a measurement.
{"series": "added HBr (1/3 for each (1×1) cell), on bare (-111) faces of the class: oxide", "what_changes": "the material, and with it the slab's cell and thickness", "about": "These values are gathered from the members' own records, and the series may have further members that aren't given here. A pair of members is compared in the methods that have both. The methods disagree on it if two put it in opposite orders, each by more than any stated margin, and it's otherwise too close to tell if one is within that margin. Signs are counted likewise. A percentage is null where the mean size is within the margin. Agreement between methods doesn't show that they're right.", "quantities": [{"quantity": "the mean energy of HBr(g) → HBr(surface, split or whole), in eV", "methods_and_checks": ["r²SCAN+rVV10, on the lowest structures that a search on learned potentials and DFT's relaxations found. A mean or a change counts from the starting surface. RPBE, rev-vdW-DF2 and HSE06 are single points on the r²SCAN+rVV10 structures and lattice, and of those only rev-vdW-DF2 has dispersion. The cell keeps the untreated lattice, so a modified layer can be strained. Energies have no zero-point, thermal or spin–orbit terms, and none is a barrier. These values haven't been checked against measurements."], "members": [{"member": "bare monoclinic HfO₂(-111), at 0.8 per nm²", "note": "The added atoms lie on the surface, and break none of its back bonds. Still whole: 0 of the 1 HBr.", "r²SCAN+rVV10": -2.31, "RPBE": -1.28, "rev-vdW-DF2": -1.98, "HSE06": -1.92}, {"member": "bare monoclinic ZrO₂(-111), at 0.8 per nm²", "note": "The added atoms lie on the surface, and break none of its back bonds. Still whole: 0 of the 1 HBr.", "r²SCAN+rVV10": -2.25, "RPBE": -1.23, "rev-vdW-DF2": -1.95, "HSE06": -1.87}], "agreement": {"margin": 0.03, "all methods": {"on_each_member's_sign": {"agree": 2, "disagree": 0}, "on_each_pair's_order": {"agree": 0, "disagree": 0, "too_close_to_tell": 1}}, "RPBE against r²SCAN+rVV10": {"on_each_member's_sign": {"agree": 2, "disagree": 0}, "on_each_pair's_order": {"agree": 1, "disagree": 0}, "mean_difference": 1.02, "mean_absolute_difference_as_percent_of_the_mean_size": 45.0, "mean_absolute_difference_in_changes_between_members_as_percent_of_their_mean_size": 16.7}, "rev-vdW-DF2 against r²SCAN+rVV10": {"on_each_member's_sign": {"agree": 2, "disagree": 0}, "on_each_pair's_order": {"agree": 0, "disagree": 0, "too_close_to_tell": 1}, "mean_difference": 0.315, "mean_absolute_difference_as_percent_of_the_mean_size": 13.8, "mean_absolute_difference_in_changes_between_members_as_percent_of_their_mean_size": 50.0}, "HSE06 against r²SCAN+rVV10": {"on_each_member's_sign": {"agree": 2, "disagree": 0}, "on_each_pair's_order": {"agree": 1, "disagree": 0}, "mean_difference": 0.385, "mean_absolute_difference_as_percent_of_the_mean_size": 16.9, "mean_absolute_difference_in_changes_between_members_as_percent_of_their_mean_size": 16.7}}}, {"quantity": "the rise of the vacuum level over the slab's inside, in eV", "methods_and_checks": ["r²SCAN+rVV10, on the lowest structures that a search on learned potentials and DFT's relaxations found. A mean or a change counts from the starting surface. RPBE, rev-vdW-DF2 and HSE06 are single points on the r²SCAN+rVV10 structures and lattice, and of those only rev-vdW-DF2 has dispersion. The cell keeps the untreated lattice, so a modified layer can be strained. Energies have no zero-point, thermal or spin–orbit terms, and none is a barrier. These values haven't been checked against measurements."], "members": [{"member": "bare monoclinic HfO₂(-111), at 0.8 per nm²", "r²SCAN+rVV10": 0.15, "RPBE": 0.17, "rev-vdW-DF2": 0.14, "HSE06": 0.16}, {"member": "bare monoclinic ZrO₂(-111), at 0.8 per nm²", "r²SCAN+rVV10": 0.18, "RPBE": 0.2, "rev-vdW-DF2": 0.16, "HSE06": 0.18}], "agreement": {"margin": 0.03, "all methods": {"on_each_member's_sign": {"agree": 2, "disagree": 0}, "on_each_pair's_order": {"agree": 0, "disagree": 0, "too_close_to_tell": 1}}, "RPBE against r²SCAN+rVV10": {"on_each_member's_sign": {"agree": 2, "disagree": 0}, "on_each_pair's_order": {"agree": 0, "disagree": 0, "too_close_to_tell": 1}, "mean_difference": 0.02, "mean_absolute_difference_as_percent_of_the_mean_size": 12.1, "mean_absolute_difference_in_changes_between_members_as_percent_of_their_mean_size": null}, "rev-vdW-DF2 against r²SCAN+rVV10": {"on_each_member's_sign": {"agree": 2, "disagree": 0}, "on_each_pair's_order": {"agree": 0, "disagree": 0, "too_close_to_tell": 1}, "mean_difference": -0.015, "mean_absolute_difference_as_percent_of_the_mean_size": 9.1, "mean_absolute_difference_in_changes_between_members_as_percent_of_their_mean_size": null}, "HSE06 against r²SCAN+rVV10": {"on_each_member's_sign": {"agree": 2, "disagree": 0}, "on_each_pair's_order": {"agree": 0, "disagree": 0, "too_close_to_tell": 1}, "mean_difference": 0.005, "mean_absolute_difference_as_percent_of_the_mean_size": 3.0, "mean_absolute_difference_in_changes_between_members_as_percent_of_their_mean_size": null}}}]}